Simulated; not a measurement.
{"series": "On fluorinated bixbyite In₂O₃(111), with 3.4 F per nm², one In atom takes one NMe₃ after another", "what_changes": "their number", "about": "These values are gathered from the members' own records, and the series may have further members that aren't given here. A pair of members is compared in the methods that have both. The methods disagree on it if two put it in opposite orders, each by more than any stated margin, and it's otherwise too close to tell if one is within that margin. Signs are counted likewise. A percentage is null where the mean size is within the margin. Agreement between methods doesn't show that they're right.", "quantities": [{"quantity": "the energy of the whole removal from this site, in eV", "methods_and_checks": ["A model of a step in thermal atomic layer etching. Materials and reagents are varied systematically, so this pair needn't be a known or workable etch. Each value is the energy of its equation's right side less the left, so a large positive one is a very unfavourable step. What isn't in square brackets is a gas. Each gas is the one written molecule, though some would condense or form dimers, as those of Al and Ga do strongly. Plane-wave PAW DFT, with no zero-point terms. Learned potentials proposed the structures, r²SCAN+rVV10 converged them, and any other method is a single point on those. RPBE has no dispersion term, so can put a state that dispersion binds, as it does a large adsorbed molecule, far too high. This sort of step hasn't been checked against measurements on surfaces. With two or more ligands on the atom, one search alone can miss a far lower form. "], "members": [{"member": "1", "note": "[surface] + NMe₃ → [vacancy] + InF₃(NMe₃).", "r²SCAN+rVV10": 4.84, "HSE06-D3(BJ)": 4.49, "rev-vdW-DF2": 3.93, "RPBE": 2.68, "ωB97M-V": 4.91}, {"member": "2", "note": "[surface] + 2 NMe₃ → [vacancy] + InF₃(NMe₃)₂.", "r²SCAN+rVV10": 3.42, "HSE06-D3(BJ)": 3.25, "rev-vdW-DF2": 2.71, "RPBE": 1.98, "ωB97M-V": 3.55}], "agreement": {"margin": 0.03, "all methods but RPBE": {"on_each_member's_sign": {"agree": 2, "disagree": 0}, "on_each_pair's_order": {"agree": 1, "disagree": 0}}, "all methods": {"on_each_member's_sign": {"agree": 2, "disagree": 0}, "on_each_pair's_order": {"agree": 1, "disagree": 0}}, "HSE06-D3(BJ) against r²SCAN+rVV10": {"on_each_member's_sign": {"agree": 2, "disagree": 0}, "on_each_pair's_order": {"agree": 1, "disagree": 0}, "mean_difference": -0.26, "mean_absolute_difference_as_percent_of_the_mean_size": 6.3, "mean_absolute_difference_in_changes_between_members_as_percent_of_their_mean_size": 12.7}, "rev-vdW-DF2 against r²SCAN+rVV10": {"on_each_member's_sign": {"agree": 2, "disagree": 0}, "on_each_pair's_order": {"agree": 1, "disagree": 0}, "mean_difference": -0.81, "mean_absolute_difference_as_percent_of_the_mean_size": 19.6, "mean_absolute_difference_in_changes_between_members_as_percent_of_their_mean_size": 14.1}, "ωB97M-V against r²SCAN+rVV10": {"on_each_member's_sign": {"agree": 2, "disagree": 0}, "on_each_pair's_order": {"agree": 1, "disagree": 0}, "mean_difference": 0.1, "mean_absolute_difference_as_percent_of_the_mean_size": 2.4, "mean_absolute_difference_in_changes_between_members_as_percent_of_their_mean_size": 4.2}, "RPBE against r²SCAN+rVV10": {"on_each_member's_sign": {"agree": 2, "disagree": 0}, "on_each_pair's_order": {"agree": 1, "disagree": 0}, "mean_difference": -1.8, "mean_absolute_difference_as_percent_of_the_mean_size": 43.6, "mean_absolute_difference_in_changes_between_members_as_percent_of_their_mean_size": 50.7}}}]}